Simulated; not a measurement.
{"material": "Fdd2 Sr₃P₄(110) on I-42d CdSnP₂(100)", "family": "junctions of semiconductors and insulators", "design": {"substrate": "CdSnP2", "film": "Sr3P4", "fit": 1}, "method": "One abrupt interface between two stoichiometric slabs in vacuum, at 0 K, with the film strained to the substrate. Indices are on the axes of each space group's standard setting. Each crystal was relaxed beforehand in r²SCAN+rVV10 in VASP. The learned potential PET-MAD ranked its faces and endings, and with D3 chose the arrangement, and but for magnetic metals and some other magnets set the film's thinning and inner displacements and each slab's far face, which DFT holds as they are. r²SCAN+rVV10 in our DFT code (PAW, 480 eV, dipole correction) relaxed up to 6 Å on each side of the interface, and the same atoms of each slab alone, for up to three pairs of endings. The values are those of the pair with the highest work of separation less the cost of its two cuts, which is the potential's less what the bare slabs gain in DFT. Band edges are those of the unstrained bulk crystals in HSE06, plus any spin–orbit shift from r²SCAN in VASP, lined up by the atoms' potentials in each slab's middle, and followed to the interface along any field there.", "check_against_measurements": {"summary": "The valence offsets were compared with published measurements on 103 pairs, whatever face was measured, and the conduction offsets on 40, many of them derived from measured gaps. They were 0.91 and 0.93 eV off (root mean square). Half of the valence offsets were within 0.38 eV, but 19 missed by over 1 eV, and the worst by 3.9 eV. Sorted afterwards, those with a face that is said to be made neutral by a partly filled plane, or with a warning of a field, did no better than predicting no change, and those with a gap of over 6 eV were about 1.2 eV off. The work and the dipole are unchecked. About a fifth of the library was added after this comparison: most of its magnets, ordered alloys and semimetals, every crystal of over 24 atoms, and those with Pr, Nd or a noble gas.", "properties": {"valence offset": {"bar": "missed, with a mean error in a change of 0.92 eV, against a bar of 0.35 and 1.76 for predicting no change", "least_change_taken_as_resolved": "0.95 eV"}, "conduction offset": {"bar": "missed, with a mean error in a change of 0.70 eV, against a bar of 0.35 and 1.42 for predicting no change", "least_change_taken_as_resolved": "0.95 eV"}}}, "warnings": ["Nothing tests how far the two crystals would react in time, or whether this interface could be grown. Other faces, endings or oxygen contents can give very different values."], "caution": "Some of these results are doubtful; see the notes after them.", "substrate": {"formula": "CdSnP2", "space_group": "I-42d", "lattice_lengths_A": [5.911, 5.911, 11.564], "face": "(100)", "cells_in_the_ending": 1, "outer_planes_before_relaxing": "P₂, Cd₂Sn₂ at 1.5 Å, P₄ at 3.0 Å (the cut goes through a plane of P₄, and leaves it partly filled, with P₂)", "on_the_relaxed_bare_face": "each element's outermost atom lies at a depth of 0.0 Å for P, 1.5 Å for Sn and 1.7 Å for Cd", "hse06_gap_eV": 1.2, "r2scan_rvv10_gap_without_spin_orbit_coupling_eV": 0.82, "spin_orbit_coupling_included": true, "bare_ionisation_energy_eV": 5.47, "bare_electron_affinity_eV": 4.27}, "film": {"formula": "Sr3P4", "space_group": "Fdd2", "lattice_lengths_A": [14.271, 17.356, 5.837], "face": "(110)", "cells_in_the_ending": 1, "outer_planes_before_relaxing": "P, Sr₂ at 0.7 Å, P₃ at 1.7 Å, Sr₂ at 2.6 Å", "on_the_relaxed_bare_face": "each element's outermost atom lies at a depth of 0.0 Å for P and 0.7 Å for Sr", "note": "The lattice lengths are the unstrained crystal's, and the bare levels the strained film's.", "hse06_gap_eV": 1.5, "r2scan_rvv10_gap_without_spin_orbit_coupling_eV": 1.08, "spin_orbit_coupling_included": true, "bare_ionisation_energy_eV": 4.04, "bare_electron_affinity_eV": 2.54}, "fit": "1 cell of Sr₃P₄(110) on 1 of CdSnP₂(100), with [001] along [010], in 68.4 Å² and 120 atoms; the film is strained by +2.9% and +1.3% in the plane and −0.9% along its normal", "values": {"valence_offset_eV": 0.37, "conduction_offset_eV": 0.67, "work_of_separation_J_per_m2": 1.04, "shortest_distance_across_A": 2.21, "interface_dipole_eV": -1.06, "alignment": "staggered (type II), with the lower conduction edge in CdSnP₂ and the higher valence edge in Sr₃P₄"}, "standard_errors": {}, "definitions": {"valence_offset_eV": "The film's valence edge less the substrate's.", "conduction_offset_eV": "The film's conduction edge less the substrate's.", "work_of_separation_J_per_m2": "The energy to part the interface into two relaxed slabs, with the film still strained.", "shortest_distance_across_A": "The shortest distance between an atom of the substrate and one of the film.", "interface_dipole_eV": "How far joining raises the film's levels against the substrate's, from where a common vacuum level puts them."}, "search": ["the learned potential PET-MAD, with D3's dispersion, relaxed 32 placings, and has a work of separation of 1.13 J/m² for this one", "CdSnP₂ ends, before relaxing and in one cell of its face, in P₂, Cd₂Sn₂ at 1.5 Å, P₄ at 3.0 Å (the cut goes through a plane of P₄, and leaves it partly filled, with P₂)", "Sr₃P₄ ends, before relaxing and in one cell of its face, in P, Sr₂ at 0.7 Å, P₃ at 1.7 Å, Sr₂ at 2.6 Å"], "other_endings": [], "bonding": "shortest distance across 2.21 Å (P–P, the film's atom first); contacts within 1.17 times their covalent radii and 0.7 Å of both atoms' shortest: P–P 1.5 per nm² at 2.21 Å, P–Cd 4.4 per nm² at 2.58–2.75 Å, P–Sn 1.5 per nm² at 2.58 Å, Sr–P 4.4 per nm² at 3.00–3.42 Å, Sr–Cd 1.5 per nm² at 3.14 Å, Sr–Sn 1.5 per nm² at 3.33 Å", "structure": {"cell_A": [[5.911, 0.0, 0.0], [0.0, 11.564, 0.0], [0.0, 0.0, 60.48]], "symbols": "P P Cd Cd Sn Sn P P P P Cd Cd Sn Sn P P P P Cd Cd Sn Sn P P P P Cd Cd Sn Sn P P P P Cd Cd Sn Sn P P P P Cd Cd Sn Sn P P P P Cd Cd Sn Sn P P P P Cd Cd Sn Sn P P P Sr Sr P P P Sr Sr P P P Sr Sr P P Sr Sr P P P Sr Sr P P P Sr Sr P P Sr Sr P P P Sr Sr P P P Sr Sr P P Sr Sr P P P Sr Sr P P P Sr Sr P", "substrate_atoms": 64, "positions_from_the_learned_potential_A": [[3.88, 8.16, 7.65], [2.32, 9.69, 7.73], [5.4, 2.18, 9.53], [3.31, 6.33, 9.33], [0.06, 8.89, 9.12], [3.44, 0.09, 9.11], [4.55, 10.14, 10.79], [1.64, 1.32, 10.52], [1.31, 7.21, 10.58], [4.41, 4.33, 10.55], [2.92, 8.65, 12.06], [0.1, 0.06, 12.16], [2.9, 2.88, 12.05], [5.89, 5.75, 12.09], [1.48, 4.34, 13.51], [4.48, 7.23, 13.56], [4.39, 1.45, 13.56], [1.48, 10.12, 13.61], [0.0, 2.89, 15.04], [2.96, 5.78, 15.04], [0.0, 8.67, 15.04], [2.96, 0.0, 15.04], [4.43, 10.12, 16.47], [1.52, 1.45, 16.52], [1.43, 7.23, 16.52], [4.43, 4.34, 16.56], [2.96, 8.67, 17.99], [0.0, 0.0, 17.99], [2.96, 2.89, 17.99], [0.0, 5.78, 17.99], [1.48, 4.34, 19.42], [4.48, 7.23, 19.47], [4.39, 1.45, 19.47], [1.48, 10.12, 19.52], [0.0, 2.89, 20.95], [2.96, 5.78, 20.95], [0.0, 8.67, 20.95], [2.96, 0.0, 20.95], [4.43, 10.12, 22.38], [1.52, 1.45, 22.43], [1.43, 7.23, 22.43], [4.43, 4.34, 22.47], [2.96, 8.67, 23.9], [0.0, 0.0, 23.9], [2.96, 2.89, 23.9], [0.0, 5.78, 23.9], [1.48, 4.34, 25.34], [4.48, 7.23, 25.38], [4.39, 1.45, 25.38], [1.48, 10.12, 25.43], [5.85, 2.95, 26.82], [2.93, 5.8, 26.83], [5.89, 8.69, 26.86], [3.01, 11.52, 26.85], [4.51, 10.15, 28.39], [1.51, 1.45, 28.19], [1.41, 7.24, 28.35], [4.36, 4.35, 28.36], [2.74, 8.84, 29.74], [0.22, 0.14, 29.85], [2.87, 2.82, 29.73], [0.01, 5.73, 29.8], [1.27, 4.13, 31.26], [4.36, 1.46, 31.4], [0.96, 10.7, 52.83], [0.8, 1.99, 52.02], [2.11, 8.03, 52.05], [2.36, 11.02, 51.16], [5.27, 6.95, 51.27], [0.73, 5.15, 51.31], [5.22, 10.25, 50.37], [3.72, 4.67, 50.14], [0.74, 3.76, 49.47], [5.15, 2.06, 49.51], [2.21, 9.59, 49.36], [2.17, 1.04, 48.48], [0.7, 6.85, 48.47], [0.74, 9.87, 47.69], [3.74, 6.08, 47.44], [3.66, 9.15, 46.72], [5.13, 3.33, 46.66], [5.16, 6.39, 45.75], [2.27, 2.4, 45.74], [3.68, 0.65, 45.74], [2.22, 5.67, 44.86], [0.75, 11.45, 44.86], [3.69, 10.7, 43.99], [2.27, 8.95, 43.97], [5.16, 4.95, 43.96], [5.13, 8.01, 43.06], [3.67, 2.19, 42.99], [3.74, 5.26, 42.28], [0.78, 1.42, 41.97], [0.71, 4.48, 41.26], [2.18, 10.23, 41.2], [2.2, 1.73, 40.29], [5.22, 9.29, 40.28], [0.73, 7.55, 40.28], [5.18, 1.01, 39.4], [3.71, 6.79, 39.4], [0.73, 6.04, 38.53], [5.23, 4.29, 38.51], [2.2, 0.29, 38.5], [2.18, 3.35, 37.6], [0.71, 9.09, 37.53], [0.77, 0.58, 36.79], [3.68, 8.42, 36.43], [3.67, 11.5, 35.72], [5.16, 5.62, 35.86], [5.16, 8.65, 34.76], [2.33, 4.71, 34.96], [3.78, 3.0, 35.07], [2.29, 7.59, 33.76], [0.83, 2.28, 33.92], [2.86, 0.39, 32.64], [1.78, 10.31, 31.6], [5.36, 7.03, 33.19], [4.85, 9.88, 32.04], [4.01, 4.33, 32.45], [4.22, 7.05, 31.24]], "relaxed_positions_A": [[3.88, 8.16, 7.65], [2.32, 9.69, 7.73], [5.4, 2.18, 9.53], [3.31, 6.33, 9.33], [0.06, 8.89, 9.12], [3.44, 0.09, 9.11], [4.55, 10.14, 10.79], [1.64, 1.32, 10.52], [1.31, 7.21, 10.58], [4.41, 4.33, 10.55], [2.92, 8.65, 12.06], [0.1, 0.06, 12.16], [2.9, 2.88, 12.05], [5.89, 5.75, 12.09], [1.48, 4.34, 13.51], [4.48, 7.23, 13.56], [4.39, 1.45, 13.56], [1.48, 10.12, 13.61], [0.0, 2.89, 15.04], [2.96, 5.78, 15.04], [0.0, 8.67, 15.04], [2.96, 0.0, 15.04], [4.43, 10.12, 16.47], [1.52, 1.45, 16.52], [1.43, 7.23, 16.52], [4.43, 4.34, 16.56], [2.96, 8.67, 17.99], [0.0, 0.0, 17.99], [2.96, 2.89, 17.99], [0.0, 5.78, 17.99], [1.48, 4.34, 19.42], [4.48, 7.23, 19.47], [4.39, 1.45, 19.47], [1.48, 10.12, 19.52], [0.0, 2.89, 20.95], [2.96, 5.78, 20.95], [0.0, 8.67, 20.95], [2.96, 0.0, 20.95], [4.43, 10.12, 22.38], [1.52, 1.45, 22.43], [1.43, 7.23, 22.43], [4.43, 4.34, 22.47], [2.96, 8.67, 23.9], [0.0, 0.0, 23.9], [2.96, 2.89, 23.9], [0.0, 5.78, 23.9], [1.48, 4.34, 25.34], [4.48, 7.23, 25.38], [4.39, 1.45, 25.38], [1.48, 10.12, 25.43], [5.84, 2.95, 26.83], [2.94, 5.8, 26.85], [5.9, 8.68, 26.87], [3.0, 11.52, 26.86], [4.51, 10.16, 28.39], [1.51, 1.46, 28.18], [1.42, 7.23, 28.35], [4.37, 4.35, 28.37], [2.76, 8.82, 29.76], [0.23, 0.16, 29.88], [2.87, 2.82, 29.74], [-0.0, 5.73, 29.82], [1.25, 4.09, 31.26], [4.33, 1.46, 31.41], [0.97, 10.75, 52.9], [0.81, 2.04, 52.09], [2.12, 8.08, 52.12], [2.36, 11.07, 51.23], [5.28, 7.0, 51.34], [0.73, 5.2, 51.38], [5.22, 10.3, 50.44], [3.72, 4.72, 50.21], [0.75, 3.82, 49.54], [5.16, 2.11, 49.58], [2.22, 9.64, 49.43], [2.17, 1.09, 48.55], [0.7, 6.91, 48.54], [0.75, 9.92, 47.76], [3.74, 6.13, 47.51], [3.67, 9.2, 46.79], [5.14, 3.38, 46.73], [5.16, 6.44, 45.82], [2.28, 2.45, 45.81], [3.69, 0.7, 45.81], [2.23, 5.73, 44.93], [0.76, 11.5, 44.93], [3.69, 10.75, 44.06], [2.28, 9.0, 44.04], [5.16, 5.0, 44.03], [5.14, 8.07, 43.13], [3.67, 2.25, 43.06], [3.74, 5.32, 42.35], [0.79, 1.47, 42.04], [0.71, 4.54, 41.33], [2.18, 10.28, 41.27], [2.21, 1.78, 40.36], [5.23, 9.35, 40.35], [0.73, 7.6, 40.34], [5.18, 1.06, 39.47], [3.72, 6.84, 39.47], [0.74, 6.09, 38.6], [5.23, 4.34, 38.58], [2.21, 0.34, 38.57], [2.18, 3.4, 37.67], [0.72, 9.14, 37.6], [0.78, 0.61, 36.84], [3.71, 8.48, 36.47], [3.68, 11.54, 35.79], [5.13, 5.63, 35.92], [5.17, 8.67, 34.81], [2.31, 4.74, 35.01], [3.76, 3.01, 35.11], [2.27, 7.61, 33.86], [0.85, 2.31, 34.02], [2.86, 0.4, 32.66], [1.78, 10.33, 31.61], [5.35, 7.04, 33.23], [4.86, 9.86, 32.07], [3.97, 4.33, 32.49], [4.2, 7.03, 31.27]], "largest_force_eV_per_A": 0.016}, "notes_on_the_results": {"known_limit": "Our DFT code often warns that a k-mesh, which is shifted off Γ, lacks the crystal's symmetry. For 107 bulk crystals with that warning, the HSE06 gaps were within 0.1 eV of VASP's. Its effect on the slabs is untested. ", "warnings": ["CdSnP₂'s bare levels, and so the dipole, are those of its partly filled plane, and may be far from a real surface's. So may the line-up, where the crystals hardly bond.", "The joined cell has rearranged, moving an atom of P in Sr₃P₄ by 1.8 Å, and another search could end elsewhere.", "The crystals have begun to react or mix, and the values include that. These atoms have lost at least half of their shortest bonds to their own crystal, and are bonded to the other: 1 P of Sr₃P₄ (from P to P)."]}, "run_times": ["structure search with the learned potential PET-MAD and D3 (120 atoms): 214 s on 16 vCPUs (AMD EPYC).", "r²SCAN+rVV10 potentials and edges of a bulk crystal in our DFT code, 2 runs (8 to 14 atoms): 8 to 12 s each on 16 vCPUs (AMD EPYC).", "HSE06 band edges of a bulk crystal in our DFT code, 2 runs (8 to 14 atoms): 9 to 17 s each on 16 vCPUs (AMD EPYC).", "r²SCAN+rVV10 relaxation of a slab in our DFT code, 3 runs (56 to 120 atoms): 92 to 523 s each on 16 vCPUs (Intel Xeon).", "r²SCAN+rVV10 single point of a slab in our DFT code, 3 runs (56 to 120 atoms): 40 to 284 s each on 16 vCPUs (Intel Xeon)."]}